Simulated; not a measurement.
{"material": "amorphous La₅₂Si₄₈ oxynitride with 32% N", "family": "silicate, aluminate and oxynitride glasses", "design": {"Al": 0, "Mg": 0, "Sr": 0, "La": 52, "Y": 0, "Sc": 0, "Ta": 0, "Ti": 0, "nitrogen": 32}, "nominal_atomic_percent": {"La": 20.8, "Si": 19.2, "O": 40.8, "N": 19.2}, "method": "One small cell of this glass, which a learned potential quenched from the melt. r²SCAN in the DFT code relaxed the atoms without spin, in a cell whose volume the potential had set, and HSE06 was run on the result. A gap lies between a cell's highest filled and lowest empty levels at Γ, so tail and defect states count. The formation energy is from the elements' crystals and O₂ and N₂ molecules, with no correction. The quench is many orders of magnitude faster than any real melt's, and the glass has no hydrogen or pores, so a deposited film may be denser or lighter. This composition may crystallise, unmix or lose nitrogen when it is really melted.", "check_against_measurements": "None of these values has been checked against measurements.", "atoms_in_the_cell": {"La": 17, "N": 15, "O": 33, "Si": 15}, "shows_crystalline_order": false, "formation_energy_ev_per_atom": -2.725, "r2scan_gap_ev": 3.409, "hse06_gap_ev": 4.29, "relaxation": {"converged": true, "steps": 8, "energy_change_ev": -0.226, "largest_force_left_ev_per_angstrom": 0.029}, "structure_from_the_learned_potential": {"cubic_cell_side_angstrom": 10.558, "positions_angstrom": {"La": [[6.589, 6.784, 7.687], [6.147, 8.953, 0.176], [6.541, 2.739, 0.048], [7.406, 0.749, 4.038], [2.354, 4.552, 1.267], [1.039, 3.501, 8.325], [0.798, 0.986, 3.562], [5.732, 0.419, 7.742], [9.846, 0.479, 10.521], [10.175, 7.648, 5.175], [3.589, 2.716, 5.609], [9.475, 3.967, 5.157], [10.089, 7.243, 10.025], [3.052, 0.81, 10.265], [2.224, 7.956, 2.571], [5.382, 5.341, 3.342], [0.968, 10.508, 7.125]], "N": [[10.44, 4.395, 2.615], [2.225, 7.231, 7.829], [9.972, 9.295, 8.768], [6.984, 9.184, 8.46], [0.309, 9.94, 1.914], [5.678, 4.189, 8.127], [3.031, 4.687, 6.803], [4.031, 8.962, 3.884], [7.107, 2.208, 6.444], [3.186, 4.942, 9.522], [6.637, 7.202, 2.049], [8.457, 6.092, 3.849], [4.356, 7.653, 9.212], [8.513, 8.932, 3.528], [10.4, 7.269, 2.252]], "O": [[7.952, 1.536, 8.938], [9.346, 1.876, 4.178], [0.419, 5.385, 6.759], [5.996, 10.291, 2.344], [5.354, 0.68, 10.016], [0.169, 4.251, 10.434], [1.569, 1.862, 5.773], [3.275, 9.93, 7.932], [9.765, 2.539, 7.203], [5.986, 2.535, 2.714], [6.146, 4.823, 0.998], [8.687, 5.629, 1.079], [7.265, 6.745, 9.929], [8.637, 7.895, 6.894], [7.797, 4.871, 6.62], [1.877, 6.964, 0.064], [8.699, 0.101, 6.833], [3.508, 6.11, 2.383], [3.568, 3.524, 3.346], [3.527, 2.537, 8.217], [3.992, 2.631, 0.945], [8.731, 8.909, 0.746], [1.047, 1.262, 9.121], [5.866, 10.148, 5.467], [0.707, 9.639, 5.011], [0.874, 2.257, 1.354], [8.818, 2.576, 0.947], [3.765, 0.995, 3.105], [6.303, 7.587, 4.687], [1.879, 6.736, 5.105], [4.593, 8.108, 6.515], [5.579, 4.126, 5.375], [3.673, 9.612, 1.306]], "Si": [[7.125, 6.102, 0.859], [8.552, 9.259, 7.84], [5.149, 8.742, 5.079], [6.538, 3.822, 6.681], [7.514, 7.54, 3.474], [8.421, 1.675, 7.383], [3.977, 4.177, 8.215], [10.206, 3.392, 1.225], [4.44, 10.056, 2.69], [9.603, 8.826, 2.172], [1.971, 6.014, 6.561], [2.96, 6.634, 9.418], [3.592, 8.32, 7.836], [4.404, 2.402, 2.5], [9.531, 5.825, 2.51]]}}, "structure_relaxed_by_dft": {"cubic_cell_side_angstrom": 10.558, "positions_angstrom": {"La": [[6.546, 6.807, 7.703], [6.119, 8.935, 0.227], [6.538, 2.76, 0.021], [7.462, 0.725, 4.039], [2.369, 4.505, 1.232], [1.036, 3.514, 8.3], [0.885, 0.996, 3.539], [5.796, 0.387, 7.737], [9.828, 0.508, 10.537], [10.209, 7.637, 5.235], [3.721, 2.666, 5.641], [9.43, 3.97, 5.12], [10.064, 7.281, 10.073], [3.077, 0.784, 10.213], [2.166, 7.965, 2.542], [5.286, 5.436, 3.396], [0.925, 0.037, 7.103]], "N": [[10.399, 4.389, 2.622], [2.241, 7.188, 7.758], [9.996, 9.313, 8.759], [6.999, 9.19, 8.504], [0.284, 9.952, 1.92], [5.675, 4.096, 8.151], [3.048, 4.636, 6.824], [4.017, 8.911, 3.875], [7.166, 2.272, 6.347], [3.189, 4.995, 9.524], [6.622, 7.186, 2.085], [8.477, 6.096, 3.856], [4.293, 7.742, 9.212], [8.526, 8.925, 3.55], [10.366, 7.273, 2.195]], "O": [[7.951, 1.591, 8.877], [9.409, 1.872, 4.135], [0.451, 5.325, 6.664], [5.998, 10.25, 2.36], [5.391, 0.662, 9.987], [0.175, 4.252, 10.43], [1.701, 1.854, 5.729], [3.253, 9.951, 7.833], [9.841, 2.428, 7.123], [6.031, 2.486, 2.758], [6.098, 4.802, 1.063], [8.647, 5.619, 1.071], [7.156, 6.708, 9.96], [8.624, 7.867, 6.941], [7.827, 4.913, 6.732], [1.843, 7.031, 0.021], [8.624, 0.076, 6.816], [3.422, 6.11, 2.338], [3.613, 3.515, 3.352], [3.46, 2.551, 8.343], [4.027, 2.563, 0.978], [8.682, 8.947, 0.766], [1.06, 1.261, 9.163], [5.818, 10.175, 5.446], [0.704, 9.62, 5.036], [0.84, 2.257, 1.361], [8.791, 2.599, 0.921], [3.813, 0.991, 3.186], [6.326, 7.611, 4.719], [1.918, 6.688, 5.037], [4.605, 8.089, 6.507], [5.627, 4.264, 5.411], [3.637, 9.656, 1.347]], "Si": [[7.079, 6.072, 0.894], [8.566, 9.245, 7.856], [5.14, 8.746, 5.074], [6.575, 3.861, 6.696], [7.524, 7.537, 3.5], [8.434, 1.679, 7.324], [3.974, 4.161, 8.26], [10.188, 3.403, 1.224], [4.442, 10.045, 2.721], [9.586, 8.842, 2.179], [2.008, 5.961, 6.487], [2.933, 6.675, 9.391], [3.557, 8.338, 7.789], [4.452, 2.379, 2.534], [9.51, 5.826, 2.498]]}}, "run_times": ["a learned potential's quench at 7 K/ps in LAMMPS, 4 melts to a run, 4 runs (400 atoms): 4,205 to 4,243 s each on 4 vCPUs (AMD EPYC).", "a learned potential's quench of 6 small cells in LAMMPS (80 atoms): 238 s on 4 vCPUs (AMD EPYC).", "r²SCAN relaxation, 6 runs (80 atoms): 36 to 83 s each on 16 vCPUs (AMD EPYC, Intel Xeon).", "r²SCAN single point, 6 runs (80 atoms): 7 to 17 s each on 16 vCPUs (AMD EPYC, Intel Xeon).", "HSE06 single point, 6 runs (80 atoms): 14 to 56 s each on 16 vCPUs (AMD EPYC, Intel Xeon)."]}